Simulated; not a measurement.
{"series": "Adsorption of H2S and the thiols, RSH, on Si(100)-(2×1), with one H on each dimer atom", "what_changes": "the group R", "about": "These values are gathered from the members' own records, and the series may have further members that aren't given here. A pair of members is compared in the methods that have both. The methods disagree on it if two put it in opposite orders, each by more than any stated margin, and it's otherwise too close to tell if one is within that margin. Signs are counted likewise. A percentage is null where the mean size is within the margin. Agreement between methods doesn't show that they're right.", "quantities": [{"quantity": "adsorption energy, in eV", "methods_and_checks": ["Plane-wave PAW DFT, with one adsorbate in a periodic slab's cell. A learned potential proposed the poses, r²SCAN+rVV10 relaxed the best, and the other functionals took its lowest structure, which they relaxed again on metals and left as it was elsewhere, so another form may be lower in them. Each value is for the lowest structure found in which the adsorbate stays whole, counted from the clean slab and the free adsorbate, and is negative for binding. A member that reacted in every start, or in effect in its lowest structure, is missing. Reactions weren't searched for and no barrier was calculated, so a member with no remark on a lower product may be only metastable too. Members can also differ in their cell, as each one's coverage shows, and unlike surfaces in their slab's thickness and in how fully they're ended."], "members": [{"member": "H2S", "note": "0.8 per nm²; no bond to the surface; its class is unchecked against measurements", "r²SCAN+rVV10": -0.19, "rev-vdW-DF2": -0.19, "RPBE-D3": -0.18, "HSE06-D3": -0.27, "ωB97M-V": -0.25}, {"member": "MeSH", "note": "0.8 per nm²; no bond to the surface; its class is unchecked against measurements", "r²SCAN+rVV10": -0.26, "rev-vdW-DF2": -0.25, "RPBE-D3": -0.25, "HSE06-D3": -0.34, "ωB97M-V": -0.33}, {"member": "EtSH", "note": "0.8 per nm²; no bond to the surface; its class is unchecked against measurements", "r²SCAN+rVV10": -0.28, "rev-vdW-DF2": -0.28, "RPBE-D3": -0.27, "HSE06-D3": -0.38, "ωB97M-V": -0.36}, {"member": "BuSH", "note": "0.8 per nm²; no bond to the surface; its class is unchecked against measurements", "r²SCAN+rVV10": -0.36, "rev-vdW-DF2": -0.38, "RPBE-D3": -0.37, "HSE06-D3": -0.49, "ωB97M-V": -0.47}, {"member": "HexSH", "note": "0.8 per nm²; no bond to the surface; its class is unchecked against measurements", "r²SCAN+rVV10": -0.45, "rev-vdW-DF2": -0.44, "RPBE-D3": -0.42, "HSE06-D3": -0.57, "ωB97M-V": -0.59}, {"member": "PhSH", "note": "0.8 per nm²; no bond to the surface; its class is unchecked against measurements", "r²SCAN+rVV10": -0.39, "rev-vdW-DF2": -0.4, "RPBE-D3": -0.4, "HSE06-D3": -0.54, "ωB97M-V": -0.5}], "agreement": {"margin": 0.05, "all methods": {"on_each_member's_sign": {"agree": 6, "disagree": 0}, "on_each_pair's_order": {"agree": 11, "disagree": 0, "too_close_to_tell": 4}}, "rev-vdW-DF2 against r²SCAN+rVV10": {"on_each_member's_sign": {"agree": 6, "disagree": 0}, "on_each_pair's_order": {"agree": 12, "disagree": 0, "too_close_to_tell": 3}, "mean_difference": -0.00167, "mean_absolute_difference_as_percent_of_the_mean_size": 2.6, "mean_absolute_difference_in_changes_between_members_as_percent_of_their_mean_size": 11.9}, "RPBE-D3 against r²SCAN+rVV10": {"on_each_member's_sign": {"agree": 6, "disagree": 0}, "on_each_pair's_order": {"agree": 11, "disagree": 0, "too_close_to_tell": 4}, "mean_difference": 0.00667, "mean_absolute_difference_as_percent_of_the_mean_size": 4.1, "mean_absolute_difference_in_changes_between_members_as_percent_of_their_mean_size": 14.7}, "HSE06-D3 against r²SCAN+rVV10": {"on_each_member's_sign": {"agree": 6, "disagree": 0}, "on_each_pair's_order": {"agree": 12, "disagree": 0, "too_close_to_tell": 3}, "mean_difference": -0.11, "mean_absolute_difference_as_percent_of_the_mean_size": 34.2, "mean_absolute_difference_in_changes_between_members_as_percent_of_their_mean_size": 29.4}, "ωB97M-V against r²SCAN+rVV10": {"on_each_member's_sign": {"agree": 6, "disagree": 0}, "on_each_pair's_order": {"agree": 13, "disagree": 0, "too_close_to_tell": 2}, "mean_difference": -0.095, "mean_absolute_difference_as_percent_of_the_mean_size": 29.5, "mean_absolute_difference_in_changes_between_members_as_percent_of_their_mean_size": 31.1}}}]}